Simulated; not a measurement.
{"formula": "RbCuAu2S2", "space_group": "C2/m", "property": "effective masses", "method": {"name": "r²SCAN+rVV10 without spin–orbit coupling or phonons, as the bare bands' conductivity masses, averaged over each edge's carriers at 300 K", "program": "The DFT code and BoltzTraP2 26.3.1", "known_error": "In our tests against HSE06 with spin–orbit coupling, r²SCAN's mean masses were 8% off for the electrons of 12 semiconductors and 13% off for the holes of nine, which were mostly too light."}, "notes": ["A carrier's mass is the harmonic mean over directions.", "The distance to the next band is the least at one k-point, among the states within 0.1 eV of the edge.", "Spin–orbit coupling on its heavy atoms can change the masses markedly.", "Coordinates of k are in the reciprocal axes of the conventional cell.", "The remaining notes are on the crystal's structure and ground state.", "r²SCAN+rVV10 puts Cu's and Ag's filled d levels too high, so such a compound's gap is typically 0.6 to 1.1 eV too narrow, and can close."], "caution": "Some of these results are doubtful; see the notes after them.", "values": {"electron_mass_mₑ": 0.4, "electron_masses_by_direction_mₑ": {"along b": 0.23, "at 10° from [101]": 0.44, "at 20° from [10−1]": 1.1}, "electron_density_of_states_mass_mₑ": 0.54, "effective_density_of_conduction_states_at_300_K_per_cm3": 1e+19, "conduction_bottom_at": "zone-boundary point k = (1, 0, 0)", "distance_to_the_next_conduction_band_eV": 1.08, "hole_mass_mₑ": 0.53, "hole_masses_by_direction_mₑ": {"along a": 0.36, "along b": 0.49, "along c": 1.2}, "hole_density_of_states_mass_mₑ": 0.55, "effective_density_of_valence_states_at_300_K_per_cm3": 1e+19, "valence_top_at": "zone-boundary point k = (0, 0, 0.5)", "distance_to_the_next_valence_band_eV": 0.37}, "structure": {"cell": {"a": 9.322, "b": 6.077, "c": 5.347, "beta": 90.24}, "sites": [["Rb", "2a", 0, 0, 0], ["Cu", "2d", 0, 0.5, 0.5], ["Au", "4f", 0.25, 0.25, 0.5], ["S", "4i", 0.3414, 0, 0.794]], "relaxed_in": "r²SCAN+rVV10", "starting_structure": "a guess, made by putting other elements into another crystal's structure, and relaxing or resizing it with learned potentials"}, "ground_state": {"method": "r²SCAN+rVV10", "program": "dft", "energy_above_hull_meV_per_atom": 17, "magnetic_order": "none"}, "notes_on_the_results": {"notes": ["With spin–orbit coupling the conduction bottom is at Γ, so the electrons' masses may differ from these."]}, "run_times": {"this_property": ["r²SCAN+rVV10 single point with band energies (6 atoms, 64 k-points, bands at 105 k-points): 21 s on 4 vCPUs (Intel Xeon).", "r²SCAN+rVV10 single point with band energies, 4 runs (6 atoms, 64 k-points): from 8 s (bands at 320 k-points) to 14 s (bands at 259 k-points) on 16 vCPUs (Intel Xeon), summing to 46 s.", "BoltzTraP2, band interpolation and Boltzmann transport (6 atoms, 3 bands, 627 irreducible k-points): 5 s on 4 vCPUs (Intel Xeon).", "Together these used 14 vCPU-minutes."]}}